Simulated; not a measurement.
{"formula": "Ce4RhAt5", "space_group": "C2/m", "property": "a calculation that gave no result", "of": {"calculation": "relaxation and ground state"}, "method": {"name": "r²SCAN+rVV10", "program": "dft"}, "structure": {"cell": {"a": 20.474, "b": 4.467, "c": 9.567, "beta": 102.78}, "sites": [["Ce", "4i", 0.1385, 0, 0.0748], ["Ce", "4i", 0.4975, 0, 0.2092], ["Rh", "2a", 0, 0, 0], ["At", "2c", 0, 0, 0.5], ["At", "4i", 0.3251, 0, 0.1641], ["At", "4i", 0.335, 0, 0.66]], "relaxed_in": null, "starting_structure": "a guess, made by putting other elements into another crystal's structure, with its cell estimated from like compounds, by learned potentials and a fit to DFT's volumes"}, "notes_on_the_results": {"notes": ["It was stopped before it finished."]}, "run_times": {"relaxation_and_ground_state": ["The learned potential PET-MAD, first guess at the structure, which DFT may not use (10 atoms): 16 s on 4 vCPUs (AMD EPYC).", "r²SCAN+rVV10 single point, 2 runs (10 atoms, spin-polarised): 8.3 min (24 k-points) and 9.1 min (25 k-points) on 4 vCPUs (Intel Xeon).", "r²SCAN+rVV10 single point, 33 runs (light settings): from 43 s (10 atoms, 135 k-points) to 96 min (20 atoms, 72 k-points, spin-polarised) on 16 vCPUs, summing to 15 h.", "r²SCAN+rVV10 single point, 5 runs (spin-polarised): from 35 min (20 atoms, 144 k-points) to 95 min (40 atoms, 36 k-points, light settings) on 32 vCPUs (Intel Xeon), summing to 4.7 h.", "r²SCAN+rVV10 relaxation, with its SCF unconverged, 7 runs (spin-polarised): from 3.3 min (10 atoms, 36 k-points) to 16 min (10 atoms, 288 k-points) on 16 vCPUs, summing to 69 min.", "r²SCAN+rVV10 relaxation, 5 runs (spin-polarised): from 17 min (10 atoms, 108 k-points, 17 steps) to 2.3 h (10 atoms, 108 k-points, 23 steps) on 16 vCPUs (Intel Xeon), summing to 5.6 h.", "r²SCAN+rVV10 relaxation, 7 runs (spin-polarised): from 64 min (10 atoms, 270 k-points, 6 steps) to 3.1 h (20 atoms, 144 k-points, 13 steps) on 32 vCPUs (Intel Xeon), summing to 12 h.", "r²SCAN+rVV10 single point, with its SCF unconverged, 3 runs (spin-polarised, light settings): from 22 min (40 atoms, 36 k-points) to 1.9 h (20 atoms, 72 k-points) on 16 vCPUs (Intel Xeon), summing to 3.6 h.", "r²SCAN+rVV10 single point with band energies, with its SCF unconverged (20 atoms, 144 k-points, bands at 111 k-points, spin-polarised): 18 min on 16 vCPUs (Intel Xeon).", "r²SCAN+rVV10 single point with band energies (20 atoms, 144 k-points, bands at 111 k-points, spin-polarised): 53 min on 32 vCPUs (Intel Xeon).", "Together these used 963 vCPU-hours."]}}